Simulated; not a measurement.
{"formula": "LaThNi2", "space_group": "P2_1/m", "property": "plasma frequency and Fermi velocity", "method": {"name": "r²SCAN", "program": "The DFT code and BoltzTraP2 26.3.1", "known_error": "In our tests on 28 metals, its plasma frequencies missed the measured ones by 13% in the median and were mostly too high, most of all in the magnets Fe and FeSn, at 1.7 and 2.6 times the measured."}, "notes": ["BoltzTraP2 interpolated the bands from 2392 irreducible k-points. The sums over the Fermi surface are at 300 K, without spin–orbit coupling. The plasma frequency is Drude's, unscreened. All electrons are taken to have one mean free path λ, which isn't calculated. Correlations that make electrons heavier are left out."], "values": {"plasma_frequency_eV": 3.81, "rms_fermi_velocity_1e5_m_per_s": 4.06, "resistivity_times_mean_free_path_1e-16_ohm_m2": 14.7, "lowest_plasma_frequency_eV": 3.38, "highest_plasma_frequency_eV": 4.44, "resistivity_times_mean_free_path_along_best_axis_1e-16_ohm_m2": 10.9, "resistivity_times_mean_free_path_along_worst_axis_1e-16_ohm_m2": 18.1}, "structure": {"cell": {"a": 5.79, "b": 4.313, "c": 7.461, "beta": 107.65}, "sites": [["La", "2e", 0.2376, 0.25, 0.433], ["Th", "2e", 0.2325, 0.25, 0.9334], ["Ni", "2e", 0.6482, 0.25, 0.2624], ["Ni", "2e", 0.6757, 0.25, 0.8169]], "relaxed_in": "r²SCAN", "starting_structure": "a guess, made by putting other elements into another crystal's structure, and relaxing or resizing it with learned potentials"}, "ground_state": {"method": "r²SCAN", "program": "dft", "energy_above_hull_meV_per_atom": 0, "magnetic_order": "none"}, "notes_on_the_results": {"notes": ["The plasma frequency is 4.44 eV along b, 3.51 at 3° from a and 3.38 at 3° from the normal to the ab plane, with a root mean square of 3.81. On their own k-mesh, these sums have 0.75 states per eV and atom at the Fermi level.", "The resistivity times λ is 10.9 × 10⁻¹⁶ Ω m² along b, 17.6 at 6° from the normal to the bc plane and 18.1 at 6° from c, with a harmonic mean of 14.7."]}, "run_times": {"this_property": ["r²SCAN single point with band energies, 8 runs (8 atoms, 240 k-points): from 16 s (bands at 320 k-points) to 52 s (bands at 1,196 k-points) on 16 vCPUs (Intel Xeon), summing to 3.9 min.", "BoltzTraP2, band interpolation and Boltzmann transport, 4 runs (8 atoms, 6 bands): from 3 s (124 irreducible k-points) to 25 s (2,392 irreducible k-points) on 4 vCPUs (AMD EPYC), summing to 41 s.", "Together these used 66 vCPU-minutes."]}}